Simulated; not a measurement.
{"series": "Single impacts of Ar on bare Si(100), with buckled dimers (p(2×2)), after adding 10.2 Cl per nm², along the normal, aimed at point 2 of an evenly scattered sequence", "what_changes": "the impact's energy", "about": "These values are gathered from the members' own records, and the series may have further members that aren't given here. A pair of members is compared in the methods that have both. The methods disagree on it if two put it in opposite orders, each by more than any stated margin, and it's otherwise too close to tell if one is within that margin. Signs are counted likewise. A percentage is null where the mean size is within the margin. Agreement between methods doesn't show that they're right.", "quantities": [{"quantity": "the share of its energy that the projectile takes away, in %", "methods_and_checks": ["Each value is from one trajectory of a neutral atom into a slab at rest, by Born–Oppenheimer dynamics in VASP in the functional that is named. It hasn't been checked against measurements. The periodic cells are small, which can change what leaves and the damage. Such cells were tested against much larger ones with Ar, on a learned potential. Where either cell lost an atom off its top, both lost as many in about 70%. The counts of broken bonds differed by 28% of their mean. Bonds are judged by distance."], "members": [{"member": "25 eV", "note": "In r²SCAN: The Ar is reflected, and keeps 2.45 eV (9.8% of its energy). Nothing else leaves within 524 fs. Once relaxed, atoms of the slab that have moved by over 1 Å: 2 Si and 1 Cl (the deepest began 4.3 Å beneath the host's top). The furthest move is 1.49 Å. Bonds between its remaining atoms that are broken: 2 Si–Si. New ones: 2 Si–Si (2.37 to 2.43 Å). Its own record lists a doubt.", "r²SCAN": 9.8}, {"member": "50 eV", "note": "In r²SCAN: The Ar hasn't left by the end, when it's 5.5 Å beneath the host's top, with 0.3 eV of kinetic energy. Knocked out through the back: Si. The impact reaches the slab's back, so the slab wasn't relaxed. Its own record lists a doubt.", "r²SCAN": 0.0}]}, {"quantity": "the projectile's greatest depth beneath the host's highest atom, in Å", "methods_and_checks": ["Each value is from one trajectory of a neutral atom into a slab at rest, by Born–Oppenheimer dynamics in VASP in the functional that is named. It hasn't been checked against measurements."], "members": [{"member": "25 eV", "note": "Its own record lists a doubt.", "r²SCAN": 4.5}, {"member": "50 eV", "note": "Its own record lists a doubt.", "r²SCAN": 6.36}]}, {"quantity": "the greatest kinetic energy of any of the slab's atoms, in eV", "methods_and_checks": ["Each value is from one trajectory of a neutral atom into a slab at rest, by Born–Oppenheimer dynamics in VASP in the functional that is named. It hasn't been checked against measurements."], "members": [{"member": "25 eV", "note": "Its own record lists a doubt.", "r²SCAN": 3.29}, {"member": "50 eV", "note": "Its own record lists a doubt.", "r²SCAN": 30.95}]}, {"quantity": "the potential energy at the step with the greatest force on the projectile, in eV", "methods_and_checks": ["Single points in VASP on structures from one r²SCAN trajectory for each member, counted from the slab at rest and the projectile far away. All the methods share those structures, and what an impact leaves is partly chance, so their agreement doesn't make a jump between members a trend. No such energy has been checked against a measurement."], "members": [{"member": "25 eV", "note": "Its own record lists a doubt.", "r²SCAN": 13.86, "r²SCAN+rVV10": 13.62, "PBEsol": 12.47, "RPBE": 14.35}, {"member": "50 eV", "note": "Its own record lists a doubt.", "r²SCAN": 23.98, "r²SCAN+rVV10": 23.78, "PBEsol": 22.72, "RPBE": 24.61}], "agreement": {"margin": 0.2, "all methods": {"on_each_member's_sign": {"agree": 2, "disagree": 0}, "on_each_pair's_order": {"agree": 1, "disagree": 0}}, "r²SCAN+rVV10 against r²SCAN": {"on_each_member's_sign": {"agree": 2, "disagree": 0}, "on_each_pair's_order": {"agree": 1, "disagree": 0}, "mean_difference": -0.22, "mean_absolute_difference_as_percent_of_the_mean_size": 1.2, "mean_absolute_difference_in_changes_between_members_as_percent_of_their_mean_size": 0.4}, "PBEsol against r²SCAN": {"on_each_member's_sign": {"agree": 2, "disagree": 0}, "on_each_pair's_order": {"agree": 1, "disagree": 0}, "mean_difference": -1.33, "mean_absolute_difference_as_percent_of_the_mean_size": 7.0, "mean_absolute_difference_in_changes_between_members_as_percent_of_their_mean_size": 1.3}, "RPBE against r²SCAN": {"on_each_member's_sign": {"agree": 2, "disagree": 0}, "on_each_pair's_order": {"agree": 1, "disagree": 0}, "mean_difference": 0.56, "mean_absolute_difference_as_percent_of_the_mean_size": 3.0, "mean_absolute_difference_in_changes_between_members_as_percent_of_their_mean_size": 1.4}}}]}